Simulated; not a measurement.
{"formula": "Zr3Cu4Sn6", "space_group": "I4/mmm", "property": "plasma frequency and Fermi velocity", "method": {"name": "r²SCAN", "program": "The DFT code and BoltzTraP2 26.3.1", "known_error": "In our tests on 28 metals, its plasma frequencies missed the measured ones by 13% in the median and were mostly too high, most of all in the magnets Fe and FeSn, at 1.7 and 2.6 times the measured."}, "notes": ["BoltzTraP2 interpolated the bands from 572 irreducible k-points. The sums over the Fermi surface are at 300 K, without spin–orbit coupling. The plasma frequency is Drude's, unscreened. All electrons are taken to have one mean free path λ, which isn't calculated. Correlations that make electrons heavier are left out."], "values": {"plasma_frequency_eV": 3.23, "rms_fermi_velocity_1e5_m_per_s": 5.61, "resistivity_times_mean_free_path_1e-16_ohm_m2": 27.9, "lowest_plasma_frequency_eV": 2.13, "highest_plasma_frequency_eV": 3.65, "resistivity_times_mean_free_path_along_best_axis_1e-16_ohm_m2": 22.2, "resistivity_times_mean_free_path_along_worst_axis_1e-16_ohm_m2": 58.1}, "structure": {"cell": {"a": 4.111, "c": 30.119}, "sites": [["Zr", "2a", 0, 0, 0], ["Zr", "4e", 0, 0, 0.3275], ["Cu", "8g", 0, 0.5, 0.0947], ["Sn", "4d", 0, 0.5, 0.25], ["Sn", "4e", 0, 0, 0.1491], ["Sn", "4e", 0, 0, 0.4544]], "relaxed_in": "r²SCAN", "starting_structure": "a guess, made by putting other elements into another crystal's structure, and relaxing or resizing it with learned potentials"}, "ground_state": {"method": "r²SCAN", "program": "dft", "energy_above_hull_meV_per_atom": 78, "magnetic_order": "none"}, "notes_on_the_results": {"notes": ["The plasma frequency is 3.65 eV in the ab plane and 2.13 along c, with a root mean square of 3.23. On their own k-mesh, these sums have 0.25 states per eV and atom at the Fermi level.", "The resistivity times λ is 22.2 × 10⁻¹⁶ Ω m² in the ab plane and 58.1 along c, with a harmonic mean of 27.9."]}, "run_times": {"this_property": ["r²SCAN single point with band energies (13 atoms, 200 k-points, bands at 40 k-points): 28 s on 4 vCPUs (Intel Xeon).", "r²SCAN single point with band energies, 6 runs (13 atoms, 200 k-points): from 12 s (bands at 210 k-points) to 53 s (bands at 320 k-points) on 16 vCPUs, summing to 3.3 min.", "BoltzTraP2, band interpolation and Boltzmann transport, 4 runs (13 atoms): from 3 s (5 bands, 40 irreducible k-points) to 4 s (6 bands, 572 irreducible k-points) on 4 vCPUs (Intel Xeon), summing to 14 s.", "Together these used 55 vCPU-minutes."]}}